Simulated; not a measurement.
{"material": "Fm-3m NdSe(100) on P-1 HfZrO₄(101) [baddeleyite (-101)]", "family": "metals on semiconductors and insulators", "design": {"substrate": "HfZrO4", "film": "NdSe", "fit": 1}, "method": "One abrupt interface between two stoichiometric slabs in vacuum, at 0 K, with the film strained to the substrate. Indices are on the axes of each space group's standard setting. Each crystal was relaxed beforehand in r²SCAN+rVV10 in VASP. The learned potential PET-MAD ranked its faces and endings, and with D3 chose the arrangement, and but for magnetic metals and some other magnets set the film's thinning and inner displacements and each slab's far face, which DFT holds as they are. r²SCAN+rVV10 in our DFT code (PAW, 480 eV, dipole correction) relaxed up to 6 Å on each side of the interface, and the same atoms of each slab alone, for up to three pairs of endings. The values are those of the pair with the highest work of separation less the cost of its two cuts, which is the potential's less what the bare slabs gain in DFT. Band edges are those of the unstrained bulk crystals in HSE06, plus any spin–orbit shift from r²SCAN in VASP, lined up by the atoms' potentials in each slab's middle, and followed to the interface along any field there.", "check_against_measurements": {"summary": "The barriers were compared with published measurements on 249 pairs, whatever face was measured and with a pair's two barriers related by its measured gap, and were 0.45 eV off for electrons and 0.53 for holes (root mean square), with the largest misses on wide gaps. Their differences between two substrates under one metal beat predicting none, though for electrons only narrowly without the gaps of over 5 eV, but those between two metals on one substrate didn't: they were 0.44 eV off against 0.38, though 70% of those measured at 0.2 eV or more had the right sign. The works were compared with those of 62 pairs, mostly from liquid drops on ceramics or glass and then raised by 28% (the median by which the solid metals' calculated surface energies exceed their liquids' measured surface tensions), and were 0.76 J/m² too high on average, most of all on nitrides, SiC and diamond, and their differences were worse than predicting none (1.04 against 0.54 J/m²). The dipole is unchecked. Where two metals' barriers were calculated to differ by 0.65 eV or more, the measured difference was typically a third of that, so a ranking of metals is the calculation's, and may not hold in real contacts. The 25 electron barriers that were calculated at 0.6 eV or less, with 1.5 eV or more for holes, were 0.5 eV too low on average. About a fifth of the library was added after this comparison: most of its magnets, ordered alloys and semimetals, every crystal of over 24 atoms, and those with Pr, Nd or a noble gas. Eleven electron barriers with those metals, seven of them Cr's, were then 0.77 eV off, or 0.43 without Cr on BN, which was 2.2 eV too low. Three more were stopped unfinished.", "properties": {"electron barrier": {"bar": "missed, with an error in a change of substrate of 0.63 eV, against a bar of 0.40 and 1.31 for predicting no change", "least_change_taken_as_resolved": "0.65 eV"}, "hole barrier": {"bar": "missed, with an error in a change of substrate of 0.80 eV, against a bar of 0.40 and 1.71 for predicting no change", "least_change_taken_as_resolved": "0.8 eV"}}, "failed": {"a barrier's change between two metals on one substrate": "an error of 0.44 eV, against a bar of 0.40 and 0.38 for predicting no change", "work of separation": "an error in a change of 1.04 J/m², against a bar of 0.45 and 0.54 for predicting no change"}}, "warnings": ["Under this face, HfZrO₄'s ordered cell has planes with unlike shares of Hf and Zr, where a random alloy's are alike. So its bare levels and the values belong to this ordering and ending, and needn't be the alloy's.", "The 4f electrons of Nd are held in the core, as for a trivalent atom, by pslibrary's PAW files with an added f projector that was set by agreement with VASP.", "HfZrO₄ is a small ordered cell, which stands for a crystal whose mixed atoms are usually disordered. Its gap and band edges may differ from a random one's by a few tenths of an eV.", "Nothing tests how far the two crystals would react in time, or whether this interface could be grown. Other faces, endings or oxygen contents can give very different values."], "caution": "Some of these results are doubtful; see the notes after them.", "substrate": {"formula": "HfZrO4", "space_group": "P-1", "lattice_lengths_A": [5.118, 5.194, 5.295], "face": "(101)", "cells_in_the_ending": 1, "outer_planes_before_relaxing": "O, ZrO at 0.7 Å, ZrO at 1.1 Å, O₂ at 1.9 Å (the cut goes through a plane of O₂, and leaves it partly filled, with O)", "on_the_relaxed_bare_face": "each element's outermost atom lies at a depth of 0.0 Å for O, 1.0 Å for Zr and 2.6 Å for Hf", "hse06_gap_eV": 5.37, "r2scan_rvv10_gap_without_spin_orbit_coupling_eV": 4.29, "spin_orbit_coupling_included": true, "bare_ionisation_energy_eV": 7.47, "bare_electron_affinity_eV": 2.1}, "film": {"formula": "NdSe", "space_group": "Fm-3m", "lattice_lengths_A": [5.956, 5.956, 5.956], "face": "(100)", "cells_in_the_ending": 1, "outer_planes_before_relaxing": "NdSe, NdSe at 3.0 Å", "on_the_relaxed_bare_face": "each element's outermost atom lies at a depth of 0.0 Å for Se and 0.4 Å for Nd", "note": "The lattice lengths are the unstrained crystal's, and the bare levels the strained film's.", "bare_work_function_eV": 2.65}, "fit": "6 cells of NdSe(100) on 3 of HfZrO₄(101), with [011] along [11-1], in 105.0 Å² and 228 atoms; the film is strained by +3.7% and −4.9% in the plane and +0.4% along its normal", "values": {"electron_barrier_eV": 0.95, "hole_barrier_eV": 4.42, "work_of_separation_J_per_m2": 1.14, "shortest_distance_across_A": 2.28, "interface_dipole_eV": -0.4}, "standard_errors": {}, "definitions": {"electron_barrier_eV": "The substrate's conduction edge less the Fermi level.", "hole_barrier_eV": "The Fermi level less the substrate's valence edge.", "work_of_separation_J_per_m2": "The energy to part the interface into two relaxed slabs, with the film still strained.", "shortest_distance_across_A": "The shortest distance between an atom of the substrate and one of the film.", "interface_dipole_eV": "How far joining raises the film's levels against the substrate's, from where a common vacuum level puts them."}, "search": ["the learned potential PET-MAD, with D3's dispersion, relaxed 32 placings of 2 pairs of endings, and has a work of separation of 1.32 J/m² for this one", "HfZrO₄ ends, before relaxing and in one cell of its face, in O, ZrO at 0.7 Å, ZrO at 1.1 Å, O₂ at 1.9 Å (the cut goes through a plane of O₂, and leaves it partly filled, with O)", "NdSe ends, before relaxing and in one cell of its face, in NdSe, NdSe at 3.0 Å", "HfZrO₄'s indices are on its ordered cell's axes, and its (101) is the (-101) face of its parent baddeleyite", "the potential has no spin, and was given La in place of Nd"], "other_endings": ["in the same DFT with HfZrO₄ ending in O, HfO at 0.7 Å, HfO at 1.1 Å, O₂ at 1.9 Å (the cut goes through a plane of O₂, and leaves it partly filled, with O), which ranks 0.12 J/m² behind: electron barrier 0.48 eV, hole barrier 4.89 eV, dipole −0.03 eV and work of separation 1.02 J/m², with a bare ionisation energy of 7.56 eV for HfZrO₄ and Nd–O nearest across (its joined cell's furthest atom, of O, moved 1.42 Å; less sure, for a rearranged joined cell and the start of a reaction or of mixing)"], "bonding": "shortest distance across 2.28 Å (Nd–O, the film's atom first); contacts within 1.17 times their covalent radii and 0.7 Å of both atoms' shortest: Nd–O 6.7 per nm² at 2.28–2.57 Å, Se–Zr 1.9 per nm² at 2.93–2.97 Å, Nd–Zr 1.0 per nm² at 3.20 Å", "structure": {"cell_A": [[-5.193, 6.738, 0.0], [-10.388, -6.738, 0.0], [0.0, 0.0, 44.8]], "symbols": "O Hf O O Hf O O Zr O O Zr O O Hf O O Hf O O Zr O O Zr O O Hf O O Hf O O Zr O O Zr O O Hf O O Hf O O Zr O O Zr O O Hf O O Hf O O Zr O O Zr O O Hf O O Hf O O Zr O O Zr O O Hf O O Hf O O Zr O O Zr O O Hf O O Hf O O Zr O O Zr O O Hf O O Hf O O Zr O O Zr O O Hf O O Hf O O Zr O O Zr O O Hf O O Hf O O Zr O O Zr O O Hf O O Hf O O Zr O O Zr O O Hf O O Hf O O Zr O O Zr O O Hf O O Hf O O Zr O O Zr O O Hf O O Hf O O Zr O O Zr O Nd Se Nd Se Nd Se Nd Se Nd Se Nd Se Nd Se Nd Se Nd Se Nd Se Nd Se Nd Se Nd Se Nd Se Nd Se Nd Se Nd Se Nd Se Nd Se Nd Se Nd Se Nd Se Nd Se Nd Se", "substrate_atoms": 180, "positions_from_the_learned_potential_A": [[-2.14, -0.89, 6.66], [-7.57, 4.06, 7.59], [-6.52, 2.09, 7.56], [-8.97, 2.44, 7.77], [-7.83, 0.58, 7.97], [-3.53, -1.42, 8.6], [-6.08, 4.27, 8.83], [-5.31, 2.29, 9.27], [-6.43, 0.3, 9.48], [-9.07, 0.76, 9.79], [-4.94, -1.18, 10.02], [-9.46, 3.6, 10.55], [-6.86, 2.46, 10.76], [-7.53, 0.57, 11.38], [-6.51, 5.31, 11.55], [-3.81, -0.96, 11.81], [-7.95, 3.77, 11.92], [-8.61, 1.84, 12.56], [-6.02, 0.73, 12.75], [-5.37, 5.52, 13.39], [-6.43, 3.54, 13.53], [-9.08, 4.02, 13.78], [-10.13, 2.03, 13.92], [-9.48, 0.09, 14.56], [-1.7, -1.02, 14.75], [-7.55, 3.77, 15.36], [-6.51, 1.78, 15.51], [-9.0, 2.27, 15.77], [-7.97, 0.28, 15.91], [-3.43, -1.67, 16.52], [-6.03, 3.96, 16.72], [-5.39, 2.02, 17.36], [-6.44, 0.03, 17.5], [-9.09, 0.51, 17.74], [-4.95, -1.47, 17.88], [-9.5, 3.32, 18.53], [-6.91, 2.21, 18.72], [-7.56, 0.26, 19.33], [-6.52, 5.01, 19.48], [-3.82, -1.24, 19.73], [-7.98, 3.52, 19.88], [-8.63, 1.56, 20.49], [-6.05, 0.46, 20.68], [-5.38, 5.26, 21.3], [-6.44, 3.3, 21.5], [-9.08, 3.76, 21.74], [-10.14, 1.74, 21.8], [-4.27, -0.16, 22.5], [-6.79, 5.43, 22.9], [-7.57, 3.48, 23.27], [-6.58, 1.51, 23.41], [-9.08, 2.02, 23.72], [-7.96, -0.03, 23.89], [-3.54, -1.93, 24.46], [-6.36, 3.54, 24.93], [-5.4, 1.64, 25.23], [-1.28, 0.05, 25.47], [-9.14, 0.2, 25.59], [-4.94, -1.79, 25.8], [-9.73, 2.92, 26.55], [-12.52, -0.89, 6.66], [-12.77, -2.68, 7.59], [-11.71, -4.64, 7.56], [-3.77, 2.44, 7.77], [-2.64, 0.58, 7.97], [-13.92, -1.42, 8.6], [-11.28, -2.47, 8.83], [-10.5, -4.44, 9.27], [-1.24, 0.3, 9.48], [-3.88, 0.76, 9.79], [-4.94, 5.56, 10.02], [-4.27, 3.6, 10.55], [-12.06, -4.27, 10.76], [-2.34, 0.57, 11.38], [-11.71, -1.43, 11.55], [-14.19, -0.96, 11.81], [-13.15, -2.97, 11.92], [-3.41, 1.84, 12.56], [-0.83, 0.73, 12.75], [-10.57, -1.22, 13.39], [-11.62, -3.2, 13.53], [-3.88, 4.02, 13.78], [-4.94, 2.03, 13.92], [-4.29, 0.09, 14.56], [-12.09, -1.02, 14.75], [-12.74, -2.97, 15.36], [-11.71, -4.96, 15.51], [-3.81, 2.27, 15.77], [-2.78, 0.28, 15.91], [-13.81, -1.67, 16.52], [-11.23, -2.78, 16.72], [-10.58, -4.72, 17.36], [-1.25, 0.03, 17.5], [-3.9, 0.51, 17.74], [-4.95, 5.27, 17.88], [-4.3, 3.32, 18.53], [-1.72, 2.21, 18.72], [-2.37, 0.26, 19.33], [-11.72, -1.72, 19.48], [-14.21, -1.24, 19.73], [-2.79, 3.52, 19.88], [-3.44, 1.56, 20.49], [-0.85, 0.46, 20.68], [-10.57, -1.49, 21.3], [-11.64, -3.43, 21.49], [-3.9, 3.75, 21.75], [-4.95, 1.74, 21.81], [-14.68, -0.15, 22.5], [-12.05, -1.3, 22.81], [-12.79, -3.22, 23.29], [-1.39, 1.59, 23.42], [-3.91, 2.0, 23.8], [-2.79, 0.04, 23.93], [-13.93, -1.94, 24.48], [-11.44, -3.03, 24.82], [-10.52, -4.94, 25.21], [-11.69, -0.11, 25.61], [-3.91, 0.24, 25.79], [-5.21, 5.13, 25.54], [-4.66, 2.78, 26.72], [-7.33, -0.89, 6.66], [-7.57, -2.68, 7.59], [-11.71, 2.09, 7.56], [-8.97, -4.3, 7.77], [-13.02, 0.58, 7.97], [-8.73, -1.42, 8.6], [-6.08, -2.47, 8.83], [-10.5, 2.29, 9.27], [-11.63, 0.3, 9.48], [-14.26, 0.76, 9.79], [-10.13, -1.18, 10.02], [-9.46, -3.14, 10.55], [-6.86, -4.27, 10.76], [-12.73, 0.57, 11.38], [-6.51, -1.43, 11.55], [-9.0, -0.96, 11.81], [-7.95, -2.97, 11.92], [-8.61, -4.9, 12.56], [-11.21, 0.73, 12.75], [-5.37, -1.22, 13.39], [-6.43, -3.2, 13.53], [-9.08, -2.72, 13.78], [-10.13, -4.7, 13.92], [-14.68, 0.09, 14.56], [-6.9, -1.02, 14.75], [-7.55, -2.97, 15.36], [-11.71, 1.78, 15.51], [-9.01, -4.47, 15.77], [-13.16, 0.28, 15.91], [-8.62, -1.67, 16.52], [-6.03, -2.78, 16.72], [-10.58, 2.02, 17.36], [-11.63, 0.03, 17.5], [-14.28, 0.51, 17.74], [-10.14, -1.47, 17.88], [-9.5, -3.42, 18.53], [-12.1, 2.21, 18.72], [-12.75, 0.26, 19.33], [-6.52, -1.72, 19.48], [-9.02, -1.24, 19.73], [-7.98, -3.22, 19.88], [-8.63, -5.17, 20.49], [-11.24, 0.46, 20.68], [-5.38, -1.49, 21.29], [-6.43, -3.47, 21.48], [-9.09, -2.99, 21.74], [-10.16, -4.97, 21.8], [-9.48, -0.17, 22.51], [-6.85, -1.34, 22.77], [-7.55, -3.26, 23.28], [-11.77, 1.51, 23.44], [-9.09, -4.71, 23.75], [-13.2, 0.0, 23.89], [-8.73, -2.0, 24.44], [-6.22, -3.1, 24.85], [-10.51, 1.67, 25.17], [-6.38, -0.25, 25.44], [-14.32, 0.3, 25.69], [-10.17, -1.69, 25.76], [-9.86, -3.59, 26.63], [-0.34, 0.39, 37.77], [-5.96, 4.32, 38.14], [-5.96, 4.31, 34.91], [-0.33, 0.38, 34.86], [-0.35, 0.37, 31.85], [-5.96, 4.31, 31.76], [-5.65, 4.16, 28.66], [-0.42, 0.35, 28.74], [-7.26, -4.1, 37.77], [-12.89, -0.17, 38.14], [-12.88, -0.18, 34.91], [-7.26, -4.11, 34.86], [-7.24, -4.13, 31.88], [-12.9, -0.19, 31.77], [-13.08, -0.19, 27.66], [-7.22, -4.26, 28.72], [-3.8, -1.86, 37.77], [-9.42, 2.07, 38.14], [-9.42, 2.07, 34.91], [-3.8, -1.86, 34.86], [-3.83, -1.83, 31.84], [-9.41, 2.08, 31.78], [-9.41, 2.18, 28.72], [-3.96, -1.63, 28.58], [-2.93, 3.76, 37.77], [-3.36, 0.95, 38.14], [-3.36, 0.94, 34.91], [-2.93, 3.75, 34.86], [-2.91, 3.75, 31.93], [-3.37, 0.96, 31.66], [-3.36, 1.17, 27.98], [-13.08, -2.86, 28.94], [-9.86, -0.73, 37.77], [-10.29, -3.54, 38.14], [-10.29, -3.55, 34.91], [-9.86, -0.74, 34.86], [-9.85, -0.74, 31.85], [-10.28, -3.56, 31.92], [-10.18, -3.61, 28.94], [-10.0, -0.72, 28.5], [-6.4, 1.51, 37.77], [-6.83, -1.3, 38.14], [-6.82, -1.3, 34.91], [-6.39, 1.51, 34.86], [-6.4, 1.49, 31.86], [-6.83, -1.31, 31.91], [-7.02, -1.35, 29.02], [-6.5, 1.41, 28.75]], "relaxed_positions_A": [[-2.14, -0.89, 6.66], [-7.57, 4.06, 7.59], [-6.52, 2.09, 7.56], [-8.97, 2.44, 7.77], [-7.83, 0.58, 7.97], [-3.53, -1.42, 8.6], [-6.08, 4.27, 8.83], [-5.31, 2.29, 9.27], [-6.43, 0.3, 9.48], [-9.07, 0.76, 9.79], [-4.94, -1.18, 10.02], [-9.46, 3.6, 10.55], [-6.86, 2.46, 10.76], [-7.53, 0.57, 11.38], [-6.51, 5.31, 11.55], [-3.81, -0.96, 11.81], [-7.95, 3.77, 11.92], [-8.61, 1.84, 12.56], [-6.02, 0.73, 12.75], [-5.37, 5.52, 13.39], [-6.43, 3.54, 13.53], [-9.08, 4.02, 13.78], [-10.13, 2.03, 13.92], [-9.48, 0.09, 14.56], [-1.7, -1.02, 14.75], [-7.55, 3.77, 15.36], [-6.51, 1.78, 15.51], [-9.0, 2.27, 15.77], [-7.97, 0.28, 15.91], [-3.43, -1.67, 16.52], [-6.03, 3.96, 16.72], [-5.39, 2.02, 17.36], [-6.44, 0.03, 17.5], [-9.09, 0.51, 17.74], [-4.95, -1.47, 17.88], [-9.5, 3.32, 18.53], [-6.91, 2.21, 18.72], [-7.56, 0.26, 19.33], [-6.52, 5.01, 19.48], [-3.82, -1.24, 19.73], [-7.98, 3.52, 19.88], [-8.63, 1.56, 20.49], [-6.05, 0.46, 20.68], [-5.41, 5.26, 21.34], [-6.46, 3.29, 21.48], [-9.11, 3.75, 21.7], [-10.16, 1.75, 21.83], [-4.28, -0.16, 22.49], [-6.88, 5.43, 22.79], [-7.61, 3.5, 23.28], [-6.58, 1.53, 23.4], [-9.08, 2.03, 23.7], [-7.95, -0.02, 23.89], [-3.57, -1.92, 24.43], [-6.37, 3.58, 24.87], [-5.44, 1.68, 25.24], [-1.31, -0.18, 25.45], [-9.17, 0.19, 25.53], [-4.97, -1.77, 25.83], [-9.66, 2.97, 26.48], [-12.52, -0.89, 6.66], [-12.77, -2.68, 7.59], [-11.71, -4.64, 7.56], [-3.77, 2.44, 7.77], [-2.64, 0.58, 7.97], [-13.92, -1.42, 8.6], [-11.28, -2.47, 8.83], [-10.5, -4.44, 9.27], [-1.24, 0.3, 9.48], [-3.88, 0.76, 9.79], [-4.94, 5.56, 10.02], [-4.27, 3.6, 10.55], [-12.06, -4.27, 10.76], [-2.34, 0.57, 11.38], [-11.71, -1.43, 11.55], [-14.19, -0.96, 11.81], [-13.15, -2.97, 11.92], [-3.41, 1.84, 12.56], [-0.83, 0.73, 12.75], [-10.57, -1.22, 13.39], [-11.62, -3.2, 13.53], [-3.88, 4.02, 13.78], [-4.94, 2.03, 13.92], [-4.29, 0.09, 14.56], [-12.09, -1.02, 14.75], [-12.74, -2.97, 15.36], [-11.71, -4.96, 15.51], [-3.81, 2.27, 15.77], [-2.78, 0.28, 15.91], [-13.81, -1.67, 16.52], [-11.23, -2.78, 16.72], [-10.58, -4.72, 17.36], [-1.25, 0.03, 17.5], [-3.9, 0.51, 17.74], [-4.95, 5.27, 17.88], [-4.3, 3.32, 18.53], [-1.72, 2.21, 18.72], [-2.37, 0.26, 19.33], [-11.72, -1.72, 19.48], [-14.21, -1.24, 19.73], [-2.79, 3.52, 19.88], [-3.44, 1.56, 20.49], [-0.85, 0.46, 20.68], [-10.59, -1.48, 21.35], [-11.65, -3.46, 21.48], [-3.92, 3.74, 21.72], [-4.96, 1.75, 21.84], [-14.7, -0.18, 22.51], [-12.11, -1.28, 22.73], [-12.78, -3.24, 23.3], [-1.38, 1.55, 23.47], [-3.92, 2.02, 23.77], [-2.79, 0.03, 23.96], [-13.86, -1.96, 24.47], [-11.29, -3.0, 24.65], [-10.64, -4.99, 25.38], [-11.73, -0.13, 25.58], [-3.96, 0.27, 25.74], [-5.09, 5.04, 25.63], [-4.64, 2.96, 26.59], [-7.33, -0.89, 6.66], [-7.57, -2.68, 7.59], [-11.71, 2.09, 7.56], [-8.97, -4.3, 7.77], [-13.02, 0.58, 7.97], [-8.73, -1.42, 8.6], [-6.08, -2.47, 8.83], [-10.5, 2.29, 9.27], [-11.63, 0.3, 9.48], [-14.26, 0.76, 9.79], [-10.13, -1.18, 10.02], [-9.46, -3.14, 10.55], [-6.86, -4.27, 10.76], [-12.73, 0.57, 11.38], [-6.51, -1.43, 11.55], [-9.0, -0.96, 11.81], [-7.95, -2.97, 11.92], [-8.61, -4.9, 12.56], [-11.21, 0.73, 12.75], [-5.37, -1.22, 13.39], [-6.43, -3.2, 13.53], [-9.08, -2.72, 13.78], [-10.13, -4.7, 13.92], [-14.68, 0.09, 14.56], [-6.9, -1.02, 14.75], [-7.55, -2.97, 15.36], [-11.71, 1.78, 15.51], [-9.01, -4.47, 15.77], [-13.16, 0.28, 15.91], [-8.62, -1.67, 16.52], [-6.03, -2.78, 16.72], [-10.58, 2.02, 17.36], [-11.63, 0.03, 17.5], [-14.28, 0.51, 17.74], [-10.14, -1.47, 17.88], [-9.5, -3.42, 18.53], [-12.1, 2.21, 18.72], [-12.75, 0.26, 19.33], [-6.52, -1.72, 19.48], [-9.02, -1.24, 19.73], [-7.98, -3.22, 19.88], [-8.63, -5.17, 20.49], [-11.24, 0.46, 20.68], [-5.39, -1.48, 21.34], [-6.45, -3.49, 21.46], [-9.11, -3.0, 21.71], [-10.15, -4.97, 21.87], [-9.48, -0.18, 22.48], [-6.87, -1.34, 22.71], [-7.56, -3.28, 23.29], [-11.73, 1.5, 23.43], [-9.04, -4.74, 23.71], [-13.21, 0.03, 23.91], [-8.67, -1.97, 24.4], [-6.22, -3.1, 24.83], [-10.52, 1.68, 25.21], [-6.42, -0.24, 25.41], [-14.36, 0.25, 25.68], [-10.16, -1.7, 25.69], [-9.7, -3.53, 26.53], [-0.26, 0.43, 37.48], [-5.88, 4.36, 37.84], [-5.88, 4.36, 34.62], [-0.26, 0.43, 34.56], [-0.28, 0.4, 31.63], [-5.97, 4.35, 31.63], [-5.5, 4.18, 28.69], [-0.3, 0.34, 28.65], [-7.18, -4.06, 37.48], [-12.81, -0.13, 37.84], [-12.81, -0.14, 34.62], [-7.18, -4.07, 34.56], [-7.2, -4.07, 31.66], [-12.81, -0.14, 31.55], [-13.01, -0.12, 27.65], [-7.21, -4.17, 28.63], [-3.72, -1.81, 37.48], [-9.35, 2.12, 37.84], [-9.34, 2.11, 34.62], [-3.72, -1.82, 34.56], [-3.82, -1.78, 31.56], [-9.38, 2.12, 31.61], [-9.43, 2.24, 28.64], [-3.9, -1.53, 28.55], [-2.86, 3.8, 37.48], [-3.29, 0.99, 37.84], [-3.28, 0.99, 34.62], [-2.85, 3.8, 34.56], [-2.94, 3.81, 31.73], [-3.31, 1.0, 31.5], [-3.05, 1.26, 27.66], [-13.03, -2.82, 28.83], [-9.78, -0.69, 37.48], [-10.21, -3.5, 37.84], [-10.21, -3.51, 34.62], [-9.78, -0.7, 34.56], [-9.69, -0.71, 31.55], [-10.26, -3.51, 31.71], [-10.18, -3.59, 28.76], [-9.97, -0.67, 28.47], [-6.32, 1.55, 37.48], [-6.75, -1.25, 37.84], [-6.75, -1.26, 34.62], [-6.32, 1.55, 34.56], [-6.37, 1.53, 31.63], [-6.76, -1.28, 31.7], [-7.04, -1.25, 28.85], [-6.51, 1.51, 28.59]], "largest_force_eV_per_A": 0.061}, "notes_on_the_results": {"known_limit": "Against measurements of liquid metals on crystals with a gap, this method's works of separation did worse than predicting no change. They are those of ideal, clean faces, and can be many times the measured ones, above all on diamond, SiC and nitrides. ", "warnings": ["HfZrO₄'s bare levels, and so the dipole, are those of its partly filled plane, and may be far from a real surface's. So may the line-up, where the crystals hardly bond."]}, "run_times": ["structure search with the learned potential PET-MAD and D3 (228 atoms): 428 s on 16 vCPUs (Intel Xeon).", "r²SCAN+rVV10 potentials and edges of a bulk crystal in our DFT code (12 atoms): 6 s on 16 vCPUs (AMD EPYC).", "HSE06 band edges of a bulk crystal in our DFT code (12 atoms): 9 s on 16 vCPUs (AMD EPYC).", "r²SCAN+rVV10 relaxation of a slab in our DFT code, 5 runs (48 to 228 atoms): 154 to 1,744 s each on 16 vCPUs (AMD EPYC, Intel Xeon).", "r²SCAN+rVV10 single point of a slab in our DFT code, 2 runs (228 atoms): 410 to 533 s each on 60 vCPUs (AMD EPYC, Intel Xeon).", "r²SCAN+rVV10 single point of a slab in our DFT code, 3 runs (48 to 180 atoms): 93 to 606 s each on 16 vCPUs (Intel Xeon)."]}